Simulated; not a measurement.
{"formula": "FrIn3Br8", "space_group": "P-3m1", "property": "effective masses", "method": {"name": "r²SCAN+rVV10 without spin–orbit coupling or phonons, as the bare bands' conductivity masses, averaged over each edge's carriers at 300 K", "program": "The DFT code and BoltzTraP2 26.3.1"}, "notes": ["A carrier's mass is the harmonic mean over directions.", "The distance to the next band is the least at one k-point, among the states within 0.1 eV of the edge.", "Spin–orbit coupling on its heavy atoms can change the masses markedly.", "The remaining notes are on the crystal's structure and ground state.", "Nearly all the compounds of Fr from which the hull is built are copies of like elements' compounds, so a missing competing phase is likelier than usual.", "The gap of a halide in r²SCAN+rVV10 is typically 25 to 35% too narrow, by our tests."], "caution": "Some of these results are doubtful; see the notes after them.", "values": {"electron_mass_mₑ": 0.43, "electron_masses_by_direction_mₑ": {"in the ab plane": 0.32, "along c": 1.5}, "electron_density_of_states_mass_mₑ": 0.5, "effective_density_of_conduction_states_at_300_K_per_cm3": 8.9e+18, "conduction_bottom_at": "A", "distance_to_the_next_conduction_band_eV": 1.28, "hole_mass_mₑ": 3.7, "hole_masses_by_direction_mₑ": {"in the ab plane": 2.8, "along c": 12}, "hole_density_of_states_mass_mₑ": 4.9, "effective_density_of_valence_states_at_300_K_per_cm3": 2.7e+20, "valence_top_at": "K", "distance_to_the_next_valence_band_eV": 0.76}, "structure": {"cell": {"a": 7.899, "c": 10.608}, "sites": [["Fr", "1a", 0, 0, 0], ["In", "1b", 0, 0, 0.5], ["In", "2d", "1/3", "2/3", 0.1949], ["Br", "2d", "1/3", "2/3", 0.9588], ["Br", "6i", 0.1615, 0.8385, 0.2818]], "relaxed_in": "r²SCAN+rVV10", "starting_structure": "a guess, made by putting other elements into another crystal's structure, with its cell estimated from like compounds, by learned potentials and a fit to DFT's volumes"}, "ground_state": {"method": "r²SCAN+rVV10", "program": "dft", "energy_above_hull_meV_per_atom": 106, "magnetic_order": "none"}, "notes_on_the_results": {"on_the_method": {"known_error": "We have no test on bands as narrow as its holes', whose masses depend strongly on the functional, and whose real carriers often hop as small polarons, while in our tests the electrons' masses of 12 semiconductors were 8% off HSE06's."}}, "run_times": {"this_property": ["r²SCAN+rVV10 single point with band energies, 2 runs (12 atoms, 18 k-points): 45 s (bands at 6 k-points) and 55 s (bands at 19 k-points) on 4 vCPUs (Intel Xeon).", "r²SCAN+rVV10 single point with band energies, 4 runs (12 atoms, 18 k-points): from 30 s (bands at 66 k-points) to 64 s (bands at 320 k-points) on 16 vCPUs (Intel Xeon), summing to 3.0 min.", "BoltzTraP2, band interpolation and Boltzmann transport (12 atoms, 2 bands, 170 irreducible k-points): 5 s on 4 vCPUs (Intel Xeon).", "Together these used 56 vCPU-minutes."]}}